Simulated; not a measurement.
{"property": "nucleation of a metal on a surface: a small cluster, flat against heaped", "metal": "Ti", "atoms": 6, "substrate": "bare monoclinic HfO₂(-111)", "series": ["Ti clusters on bare monoclinic HfO₂(-111), by the number of atoms", "Clusters of 6 atoms on bare monoclinic HfO₂(-111), by the metal", "Clusters of 6 Ti atoms, by the substrate"], "slab": "The slab was cut from the bulk crystal, with 3 trilayers, of which the lowest is held. Its back is bare and relaxed. Its cell has 108 atoms.", "method": "Plane-wave PAW DFT, with a dipole correction, a 2×2 k-mesh and 0.03 eV of Gaussian smearing, from which the energies are extrapolated to none. r²SCAN+rVV10 (cutoff 570 eV) chose the structures. PBEsol (510 eV) and rev-vdW-DF2 (510 eV) relaxed those again wherever they give a value, with no wider search. All are on r²SCAN+rVV10's lattice. HSE06+D3(BJ) (510 eV) gives single points on r²SCAN+rVV10's structures. In the DFT code each final energy had a search for lower electronic states with collinear spins, which doesn't try every magnetic order. There is no spin–orbit, zero-point or thermal term, and no vibrations were calculated. The free atom is in each method's lowest state, which needn't be the real atom's.", "search": "The learned potentials PET-MAD-S v1.6.0 and PET-OMat-S v1.0.0 (with D3) and a third one relaxed 530 random, grown and altered starts, and any that split or came within 4.3 Å of its periodic image was dropped. r²SCAN+rVV10 at 450 eV on a 1×1 k-mesh shifted off Γ began to relax 24 of their low structures, and went on with 6, of which 4 had the full settings. A potential also chose some of the relaxations' steps, but every structure here ends on DFT's own forces (at most 0.06 eV/Å, or 0.08 in the other relaxed methods). In PBEsol the lone adatom is a lower one, at another site or spin than the one that is printed, from a separate search for its diffusion in the same cell. The clusters had no such search, so that is left out of the agreement on the binding's sign.", "definitions": "A cluster is heaped if an atom sits on top of others, or stands over 1.2 Å above one and clearly further from the slab, so an upright one counts. Any other is called flat, and can be tilted, puckered or even three-dimensional. Either may be a saddle. One under which a bond of the slab has parted counts apart, as reacted. Reactions, alloying and defects weren't searched for. But for their difference, the energies are of the lower of flat and heaped, and a positive binding is a gain.", "known_errors": "This method missed our own marks against measurements. In r²SCAN+rVV10, dimers' binding on metals had a median error of 47% (0.09 eV; always guessing the measured median gives 34%), too strong in 6 of 14, with the right sign in 10 of 11 changes over 0.1 eV. Lone atoms' binding, nearly all on metals, had a median error of 26% (0.53 eV; always guessing the measured median gives 15%), too strong in 21 of 26, with the right sign in 48 of 62 changes over 0.1 eV. Whether the flat cluster of six is the lower gave the observed wetting in 50 of 59 pairs, and wrongly said 'wets' in 9 and 'does not wet' in 0, while guessing that metals alone are wetted gets 50. No nitride, silica or passivated face was among these. A search of twice the effort from another seed, on 25 random pairs of this sort, ended over 0.1 eV lower for 8 of 129 structures and as much higher for 1 (by at most 1.2 eV, or 11% of that one's binding against free atoms). It found 6 forms that the first hadn't, and missed 3. With a denser mesh (and a metal one layer thicker) or a wider sheet, the binding per atom of 12 clusters of four against free atoms moved by at most 0.09 eV (2%). Heaped less flat moved by at most 0.11 eV (10% of its mean size), but for one case whose new search missed the lowest heap, by 2.0 eV.", "doubts": ["Some of these results are doubtful; see the notes after them."], "note": "Its flat form's atoms differ in height by 1.0 Å, so that form isn't a level layer.", "energies_eV": {"heaped less flat, for the whole cluster (positive if flat is lower)": {"r²SCAN+rVV10": -0.94, "PBEsol": -1.34, "rev-vdW-DF2": -1.02, "HSE06+D3(BJ)": -0.65}, "binding per atom, against lone adatoms": {"r²SCAN+rVV10": 1.03, "PBEsol": 1.53, "rev-vdW-DF2": 1.41, "HSE06+D3(BJ)": 0.94}, "binding of the last atom, against a lone adatom": {"r²SCAN+rVV10": 1.8, "PBEsol": 2.58, "rev-vdW-DF2": 2.25}, "energy per atom over the bulk metal": {"r²SCAN+rVV10": 1.06, "PBEsol": 1.11, "rev-vdW-DF2": 1.08}, "binding per atom, against free atoms": {"r²SCAN+rVV10": 3.82, "PBEsol": 4.71, "rev-vdW-DF2": 4.3, "HSE06+D3(BJ)": 3.58}, "binding against two clusters, of 4 and 2 atoms": {"r²SCAN+rVV10": 2.01, "PBEsol": 2.85, "rev-vdW-DF2": 2.54}, "binding against two clusters, of 3 and 3 atoms": {"r²SCAN+rVV10": 1.76, "PBEsol": 2.24, "rev-vdW-DF2": 1.92}}, "agreement_on_the_sign": {"heaped less flat, for the whole cluster (positive if flat is lower)": "all 4 methods agree", "binding per atom, against lone adatoms": "all 3 methods agree"}, "reacted_over_the_lowest_intact_in_r²SCAN+rVV10_eV": -0.4, "structures_in_r²SCAN+rVV10": {"surface_cell_ang": [[11.87, 0.0], [-4.94, 11.03]], "flat": {"shape": "three-dimensional", "raised_atoms": 0, "distances_between_neighbours_ang": [2.31, 2.52, 2.73, 2.77, 2.81, 2.89, 2.94, 3.0, 3.24], "each_atom's_nearest_in_the_slab_ang": ["O 2.16, O 2.17", "O 2.02", "O 2.03", "O 2.05, O 2.20", "O 1.94", "O 2.05"], "heights_over_the_clean_slab's_highest_atom_but_H_ang": [0.81, 1.22, 1.42, 0.85, 1.82, 1.47], "largest_move_of_a_slab_atom_but_H_ang": 0.34, "atoms'_Hirshfeld_moments_muB": [0.8, 1.0, -1.0, 0.1, 2.2, -1.6], "moment_of_the_cell_muB": 2.0, "highest_filled_and_lowest_empty_level_on_the_mesh_from_the_vacuum_eV": [-3.45, -2.88], "binding_within_the_cluster_lifted_off_and_frozen_eV": 9.36, "binding_of_that_frozen_cluster_to_the_slab_eV": 12.6, "distance_to_its_periodic_image_ang": 4.8, "atoms_from_its_middle_ang": ["Ti -1.17 1.20 -0.46", "Ti 1.11 -0.61 -0.04", "Ti 1.45 1.88 0.15", "Ti -1.51 -1.78 -0.42", "Ti 3.66 0.19 0.56", "Ti -3.55 -0.88 0.21"], "nearest_slab_atoms_ang": ["O 4.50 -0.11 -1.16", "O 1.85 -1.20 -1.83", "O 1.83 2.82 -1.60", "O -1.63 -3.65 -1.24", "O -4.56 -1.05 -1.57", "O -1.35 1.08 -2.61", "O -1.24 3.26 -1.15", "O -2.10 -1.37 -2.50", "Hf -3.41 -2.96 -2.14", "Hf -0.13 -0.70 -2.66", "Hf 2.86 0.83 -2.18", "Hf 0.00 2.68 -2.74", "Hf -3.32 0.50 -2.41", "O -3.90 2.57 -1.83"]}, "heaped": {"shape": "three-dimensional", "raised_atoms": 1, "distances_between_neighbours_ang": [2.4, 2.52, 2.52, 2.62, 2.67, 2.7, 2.72, 2.77, 3.11, 3.17], "each_atom's_nearest_in_the_slab_ang": ["O 2.01, O 2.09", "Hf 2.94", "O 2.04, O 2.26", "O 2.09, O 2.24", "O 2.01, O 2.08", "O 2.07"], "heights_over_the_clean_slab's_highest_atom_but_H_ang": [0.84, 1.86, 0.98, 1.06, 0.78, 1.16], "largest_move_of_a_slab_atom_but_H_ang": 0.68, "bader_charge_e": 2.57, "atoms'_Hirshfeld_moments_muB": [0.4, -0.1, 0.4, 1.5, -0.4, -0.3], "moment_of_the_cell_muB": 2.0, "highest_filled_and_lowest_empty_level_on_the_mesh_from_the_vacuum_eV": [-3.49, -2.9], "binding_within_the_cluster_lifted_off_and_frozen_eV": 10.8, "binding_of_that_frozen_cluster_to_the_slab_eV": 12.09, "distance_to_its_periodic_image_ang": 7.3, "atoms_from_its_middle_ang": ["Ti 2.37 -0.36 -0.27", "Ti -0.09 -0.10 0.75", "Ti -2.14 -0.99 -0.14", "Ti 0.12 -2.59 -0.05", "Ti -1.38 2.03 -0.33", "Ti 1.11 2.01 0.05"], "nearest_slab_atoms_ang": ["O 2.01 -0.59 -2.24", "O -1.37 3.93 -0.97", "O -2.20 -0.78 -2.17", "O 1.74 3.35 -1.41", "O -1.47 1.66 -2.38", "O -1.68 -3.02 -1.01", "O 4.17 0.32 -1.08", "O 0.93 -4.19 -1.39", "Hf 2.84 1.48 -2.24", "Hf -3.54 -2.42 -2.07", "Hf -0.11 3.25 -2.58", "O -4.65 -0.58 -1.56", "Hf -0.12 -0.10 -2.19", "Hf -3.45 1.01 -2.20", "O 0.19 -2.19 -3.01", "Hf 2.25 -2.67 -2.23", "Hf -0.78 -4.06 -2.66", "O -4.01 3.16 -1.62", "O 4.29 -2.14 -2.19", "O 1.01 1.55 -3.27"]}, "reacted": {"shape": "three-dimensional", "distances_between_neighbours_ang": [2.4, 2.5, 2.55, 2.58, 2.67, 2.78, 2.78, 2.79, 3.06, 3.08], "each_atom's_nearest_in_the_slab_ang": ["O 2.01, O 2.09", "Hf 2.95, O 3.30", "O 2.08", "O 2.04, O 2.31", "O 1.90, O 2.01", "O 1.98, O 2.06"], "heights_over_the_clean_slab's_highest_atom_but_H_ang": [0.76, 1.88, 1.17, 0.99, 0.86, 1.07], "slab_bonds_parted": {"Hf–O": 2}, "largest_move_of_a_slab_atom_but_H_ang": 2.31, "bader_charge_e": 2.98, "atoms'_Hirshfeld_moments_muB": [-0.5, 0.0, 0.5, 0.3, -0.2, 1.2], "moment_of_the_cell_muB": 2.0, "highest_filled_and_lowest_empty_level_on_the_mesh_from_the_vacuum_eV": [-3.49, -2.87], "distance_to_its_periodic_image_ang": 7.3, "atoms_from_its_middle_ang": ["Ti -1.41 1.99 -0.36", "Ti -0.12 -0.07 0.75", "Ti 1.11 1.99 0.05", "Ti -2.17 -0.97 -0.13", "Ti 2.44 -0.45 -0.26", "Ti 0.15 -2.50 -0.05"], "nearest_slab_atoms_ang": ["O 2.11 -2.31 -0.16", "O 4.12 0.25 -1.11", "O -1.36 3.90 -0.99", "O -2.21 -0.80 -2.16", "O -1.60 -3.03 -1.00", "O 1.73 3.32 -1.43", "O -1.49 1.64 -2.42", "O 0.95 -4.32 -1.47", "Hf 2.84 1.47 -2.24", "Hf -3.53 -2.44 -2.07", "Hf -0.11 3.21 -2.59", "O -4.67 -0.61 -1.58", "O 0.30 -2.16 -2.96", "Hf -3.47 0.99 -2.20", "Hf -0.15 -0.10 -2.20", "Hf 2.28 -2.77 -2.19", "O -4.01 3.12 -1.64", "Hf -0.76 -4.10 -2.65", "O 4.29 -2.18 -2.26", "O 1.02 1.43 -3.27"]}}, "states_in_HSE06+D3(BJ)": {"flat": {"moment_of_the_cell_muB": 2.0, "highest_filled_and_lowest_empty_level_on_the_mesh_from_the_vacuum_eV": [-3.64, -2.64]}, "heaped": {"moment_of_the_cell_muB": 2.0, "highest_filled_and_lowest_empty_level_on_the_mesh_from_the_vacuum_eV": [-3.68, -2.56]}, "clean slab": {"band_edges_from_the_vacuum_on_a_2x2_mesh_through_Gamma_eV": [-7.52, -1.91]}, "D3's_part_of_heaped_less_flat_which_can_jump_with_coordination_eV": -0.17}, "lone_adatom": {"binding_against_the_free_atom_eV": {"r²SCAN+rVV10": 2.79, "PBEsol": 3.18, "rev-vdW-DF2": 2.89, "HSE06+D3(BJ)": 2.65}, "in_r²SCAN+rVV10": {"each_atom's_nearest_in_the_slab_ang": ["O 2.00, O 2.15"], "heights_over_the_clean_slab's_highest_atom_but_H_ang": [0.76], "largest_move_of_a_slab_atom_but_H_ang": 0.23, "bader_charge_e": 0.69, "atoms'_Hirshfeld_moments_muB": [2.7], "moment_of_the_cell_muB": 4.0, "highest_filled_and_lowest_empty_level_on_the_mesh_from_the_vacuum_eV": [-3.44, -2.42]}}, "free_atom's_unpaired_electrons": {"r²SCAN+rVV10": 4.0, "PBEsol": 4.0, "rev-vdW-DF2": 3.5, "HSE06+D3(BJ)": 2.0}, "bulk_metal_cohesive_energy_eV": {"r²SCAN+rVV10": 4.88, "PBEsol": 5.82, "rev-vdW-DF2": 5.38}, "clean_slab_in_r²SCAN+rVV10": {"band_edges_from_the_vacuum_on_a_2x2_mesh_through_Gamma_eV": [-6.84, -2.35]}, "other_runs": "Those of the lone adatom, the clean slab and the other references are in this pair's record of two atoms, and each smaller cluster's in its own.", "notes_on_the_results": {"doubts": ["With 1, 2 and 6 Ti a reacted structure lies lower in r²SCAN+rVV10, so the intact ones that the energies use are only metastable.", "The program questioned the state or energy of the flat cluster in r²SCAN+rVV10 (unconfirmed_state)."]}, "run_times": ["relaxations with a learned potential, and not DFT, 5 runs (114 atoms): 2 to 33 s each on one shared H100.", "search for a cluster's structures on the learned potential PET-MAD-S v1.6.0 (114 atoms): 882 s on 8 vCPUs (Intel Xeon).", "search for a cluster's structures on the learned potential PET-OMat-S v1.0.0 (114 atoms): 533 s on 8 vCPUs (AMD EPYC).", "r²SCAN+rVV10 points of a first look at a cluster, in the DFT code, 10 runs (114 atoms): 405 to 1,476 s each on 8 vCPUs (AMD EPYC, Intel Xeon).", "r²SCAN+rVV10 points of a first look at a cluster (first steps chosen on PET-MAD-S v1.6.0, corrected to them), in the DFT code, 8 runs (114 atoms): 489 to 1,186 s each on 8 vCPUs (AMD EPYC, Intel Xeon).", "r²SCAN+rVV10 points of a first look at a cluster (first steps chosen on PET-OMat-S v1.0.0, corrected to them), in the DFT code, 6 runs (114 atoms): 489 to 1,130 s each on 8 vCPUs (AMD EPYC, Intel Xeon).", "r²SCAN+rVV10 points that relax a cluster (first steps chosen on PET-MAD-S v1.6.0, corrected to them), in the DFT code, 2 runs (114 atoms): 1,225 to 4,505 s each on 8 vCPUs (Intel Xeon).", "r²SCAN+rVV10 points that relax a cluster (first steps chosen on PET-OMat-S v1.0.0, corrected to them), in the DFT code, 2 runs (114 atoms): 807 to 1,432 s each on 8 vCPUs (Intel Xeon).", "r²SCAN+rVV10 points that relax a cluster, in the DFT code, 2 runs (114 atoms): 3,472 to 4,353 s each on 8 vCPUs (Intel Xeon).", "r²SCAN+rVV10 points that relax a cluster, with the search for lower states (first steps chosen on PET-MAD-S v1.6.0, corrected to them), in the DFT code, 2 runs (114 atoms): 3,881 to 7,795 s each on 16 vCPUs (AMD EPYC, Intel Xeon).", "r²SCAN+rVV10 points that relax a cluster, with the search for lower states (first steps chosen on PET-OMat-S v1.0.0, corrected to them), in the DFT code, 2 runs (114 atoms): 3,138 to 6,873 s each on 16 vCPUs (AMD EPYC).", "r²SCAN+rVV10 points that relax a cluster, with the search for lower states, in the DFT code (114 atoms): 5,502 s on 16 vCPUs (AMD EPYC).", "PBEsol points that relax a cluster, with the search for lower states (first steps chosen on PET-OMat-S v1.0.0, corrected to them), in the DFT code, 2 runs (114 atoms): 922 to 6,008 s each on 16 vCPUs (AMD EPYC, Intel Xeon).", "rev-vdW-DF2 points that relax a cluster, with the search for lower states (first steps chosen on PET-OMat-S v1.0.0, corrected to them), in the DFT code, 2 runs (114 atoms): 505 to 4,615 s each on 16 vCPUs (AMD EPYC, Intel Xeon).", "HSE06+D3(BJ) single point, with no result as it ran out of memory, 2 runs: 5,990 to 18,514 s each on 32 vCPUs (AMD EPYC, Intel Xeon).", "HSE06+D3(BJ) single point of a cluster on its slab, with the search for lower states, in the DFT code (114 atoms): 714 s on one H100.", "r²SCAN+rVV10 single points of a cluster lifted off its slab, with the search for lower states, in the DFT code, 2 runs (6 atoms): 1,886 to 2,244 s each on 8 vCPUs (AMD EPYC, Intel Xeon).", "HSE06+D3(BJ) single point of a cluster on its slab, with the search for lower states, in the DFT code (114 atoms): 7,313 s on 60 vCPUs (AMD EPYC)."]}